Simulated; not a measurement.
{"formula": "Mn3Ga2Cr12Se24", "space_group": "I-4m2", "property": "Bader charges", "method": {"name": "r²SCAN, with Bader's analysis of the density", "program": "our DFT code", "known_error": "In our tests on over 100 crystals, our DFT code's and VASP's mean charges of an element differed by 0.01 e in the median, and by about 0.3 e at most, in perchlorates, where our DFT code's match a calculation with all the electrons."}, "notes": ["Sites are numbered by element in the order of the structure's list, and are given only where an element's atoms differ by 0.05 e or more.", "A Bader charge is not an oxidation state: in a salt it's usually smaller, and in an alloy it also counts how the atoms share the space.", "Our own script averages the atoms' charges, and gives any maximum of the density on a bond between two like atoms of a non-metal or metalloid to those atoms.", "The remaining notes are on the crystal's structure and ground state.", "r²SCAN can choose the wrong magnetic order, or give one to a crystal that really has none."], "caution": "The crystal's structure or ground state is in some doubt; see the notes after the results.", "structure": {"cell": {"a": 7.489, "c": 31.746}, "sites": [["Mn", "2a", 0, 0, 0], ["Mn", "4f", 0, 0.5, 0.0835], ["Ga", "4e", 0, 0, 0.3305], ["Cr", "8i", 0.2362, 0, 0.7923], ["Cr", "8i", 0.2476, 0, 0.128], ["Cr", "8i", 0.2489, 0, 0.4576], ["Se", "8i", 0.2279, 0, 0.8713], ["Se", "8i", 0.2302, 0, 0.5377], ["Se", "8i", 0.2325, 0, 0.2062], ["Se", "8i", 0.2655, 0, 0.3764], ["Se", "8i", 0.2698, 0, 0.7116], ["Se", "8i", 0.2716, 0, 0.0466]], "relaxed_in": "r²SCAN", "starting_structure": "a guess, made by putting other elements into another crystal's structure, and relaxing or resizing it with learned potentials"}, "values": {"mean_charges_e": {"Mn": 1.15, "Ga": 1.09, "Cr": 1.27, "Se": -0.87}, "charges_of_unlike_sites_e": {"Se1": -0.9, "Se2": -0.92, "Se3": -0.74, "Se4": -0.86, "Se5": -0.85, "Se6": -0.94}, "mean_basin_volumes_Å3": {"Mn": 15.2, "Ga": 15.4, "Cr": 10.8, "Se": 28.5}}, "ground_state": {"method": "r²SCAN", "program": "our DFT code", "energy_above_hull_meV_per_atom": 1, "magnetic_order": "ferromagnetic", "kind_of_order_is_decided_in_this_method": false}, "notes_on_the_results": {"notes": ["The remaining notes are on the crystal's structure and ground state.", "The magnetic order is undecided, since the lowest states are too close to rank with confidence.", "The gap depends on the order: in r²SCAN and on the same k-points, another state, with opposed spins and no net moment, has a gap that is 0.25 eV wider.", "Without a U, the gap in r²SCAN of a compound with moments on an open d shell can be several times too narrow."]}, "run_times": {"this_property": ["Our DFT code, r²SCAN single point with Bader charges (41 atoms, 64 k-points, spin-polarised): 8.3 min on 16 vCPUs (Intel Xeon)."]}}